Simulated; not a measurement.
{"formula": "Ba3HfRu2O9", "space_group": "P6_3/mmc", "property": "magnetic ground state among collinear orders", "method": {"name": "r²SCAN", "program": "dft", "known_error": "On oxides and halides that come out as metals without a U in our tests, it told rightly whether a magnet has a net moment or is an antiferromagnet in 25 of 44, and gave moments to 32 of 38 that have no magnetic order. Its competing phases and elements may have used one too. Put on one zero, their energies agreed within 0.13 meV per atom in nine of ten, but about one magnetic run in fifty ended in another state."}, "notes": ["The moments are spins alone, and a site's is that within a sphere whose radius is about 0.4 of its atom's shortest bond. That holds only a third to three quarters of a 4d or 5d ion's spin.", "A label such as O1 counts that element's sites, in the structure's order.", "The values with spin–orbit coupling rest on a further run, with no atom moved and the spins started along c. All the others leave it out.", "Without a U, r²SCAN can turn an insulating oxide or halide with moments into a metal.", "The magnetic orders were compared without spin–orbit coupling, which is strong on Ru, and can change which is lowest.", "r²SCAN can give a metal moments that are too large, or that the real one lacks, and can choose the wrong order."], "caution": "Some of these results are doubtful; see the notes after them.", "structure": {"cell": {"a": 5.791, "c": 14.282}, "sites": [["Ba", "2b", 0, 0, 0.25], ["Ba", "4f", "1/3", "2/3", 0.0912], ["Hf", "2a", 0, 0, 0], ["Ru", "4f", "1/3", "2/3", 0.6634], ["O", "6h", 0.5111, 0.0222, 0.25], ["O", "12k", 0.1695, 0.339, 0.5828]], "relaxed_in": "r²SCAN", "starting_structure": "a guess, made by putting other elements into another crystal's structure, and relaxing or resizing it with learned potentials"}, "values": {"magnetic_order": "antiferromagnetic", "kind_of_order_is_decided_in_this_method": true, "net_moment_μB_per_formula_unit": 0.0, "site_moments_μB": {"Ru": [0.5, -0.5], "O1": [0.12, -0.12], "O2": [0.03, -0.03]}, "with_spin_orbit": {"sizes_of_spin_moments_μB": {"Ru": 0.49}}, "without_it_on_the_same_k_points": {"sizes_of_spin_moments_μB": {"Ru": 0.5}}, "list_of_orders": [{"order": "the ground state's order (spins opposed in none of the Ru–Ru pairs at 2.47 Å and 1/3 at 5.74 Å)", "energy_meV_per_magnetic_atom": -8.3}, {"order": "spins opposed in none of the Ru–Ru pairs at 2.47 Å and 2/3 at 5.74 Å", "energy_meV_per_magnetic_atom": -7.3}, {"order": "parallel spins", "energy_meV_per_magnetic_atom": 0}, {"order": "spins opposed in all of the Ru–Ru pairs at 2.47 Å and none at 5.74 Å (0.8 μB on Ru)", "energy_meV_per_magnetic_atom": 2.1}]}, "ground_state": {"method": "r²SCAN", "program": "dft", "energy_above_hull_meV_per_atom": 8}, "notes_on_the_results": {"notes": ["By their coarse meshes of k-points, the list's energies can be several meV off.", "Spins are parallel out to 2.47 Å, and opposed in 1/3 of the Ru–Ru pairs at 5.74 Å and in 2/3 at 5.79 Å. The spins form (100) layers 1.7 to 3.3 Å apart, two up and two down.", "This is the lowest state found from 16 collinear starts. The list's distances and energies, per Ru, are from rougher runs with fewer k-points, on the structure relaxed from parallel spins. With the two compared states relaxed and with the full k-points, this state lies 9.1 meV per Ru below parallel spins. The list leaves out further states, from +17.5 up.", "Spin–orbit coupling takes the ground state's density of states at the Fermi level from 0.14 to 0.19 per eV per atom."]}}